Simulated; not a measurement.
{"material": "R-3m Sr₃P₂O₈(0001) on Pnma YScO₃(110)", "family": "junctions of semiconductors and insulators", "design": {"substrate": "YScO3", "film": "Sr3P2O8", "fit": 1}, "method": "One abrupt interface between two stoichiometric slabs in vacuum, at 0 K, with the film strained to the substrate. Indices are on the axes of each space group's standard setting. Each crystal was relaxed beforehand in r²SCAN+rVV10 in VASP. The learned potential PET-MAD ranked its faces and endings, and with D3 chose the arrangement, and but for magnetic metals and some other magnets set the film's thinning and inner displacements and each slab's far face, which DFT holds as they are. r²SCAN+rVV10 in our DFT code (PAW, 480 eV, dipole correction) relaxed up to 6 Å on each side of the interface, and the same atoms of each slab alone, for up to three pairs of endings. The values are those of the pair with the highest work of separation less the cost of its two cuts, which is the potential's less what the bare slabs gain in DFT. Band edges are those of the unstrained bulk crystals in HSE06, plus any spin–orbit shift from r²SCAN in VASP, lined up by the atoms' potentials in each slab's middle, and followed to the interface along any field there.", "check_against_measurements": {"summary": "The valence offsets were compared with published measurements on 103 pairs, whatever face was measured, and the conduction offsets on 40, many of them derived from measured gaps. They were 0.91 and 0.93 eV off (root mean square). Half of the valence offsets were within 0.38 eV, but 19 missed by over 1 eV, and the worst by 3.9 eV. Sorted afterwards, those with a face that is said to be made neutral by a partly filled plane, or with a warning of a field, did no better than predicting no change, and those with a gap of over 6 eV were about 1.2 eV off. The work and the dipole are unchecked. About a fifth of the library was added after this comparison: most of its magnets, ordered alloys and semimetals, every crystal of over 24 atoms, and those with Pr, Nd or a noble gas.", "properties": {"valence offset": {"bar": "missed, with a mean error in a change of 0.92 eV, against a bar of 0.35 and 1.76 for predicting no change", "least_change_taken_as_resolved": "0.95 eV"}, "conduction offset": {"bar": "missed, with a mean error in a change of 0.70 eV, against a bar of 0.35 and 1.42 for predicting no change", "least_change_taken_as_resolved": "0.95 eV"}}}, "known_limit": "Our DFT code often warns that a k-mesh, which is shifted off Γ, lacks the crystal's symmetry. For 107 bulk crystals with that warning, the HSE06 gaps were within 0.1 eV of VASP's. Its effect on the slabs is untested.", "warnings": ["Nothing tests how far the two crystals would react in time, or whether this interface could be grown. Other faces, endings or oxygen contents can give very different values."], "caution": "Some of these results are doubtful; see the notes after them.", "substrate": {"formula": "YScO3", "space_group": "Pnma", "lattice_lengths_A": [5.715, 7.888, 5.417], "face": "(110)", "cells_in_the_ending": 1, "outer_planes_before_relaxing": "Y, O₂ at 0.5 Å, O at 0.9 Å, Sc₂ at 1.5 Å (the cut goes through a plane of YO₃, and leaves it partly filled, with O₂)", "on_the_relaxed_bare_face": "each element's outermost atom lies at a depth of 0.0 Å for Y, 0.1 Å for O and 1.2 Å for Sc", "hse06_gap_eV": 6.3, "r2scan_rvv10_gap_without_spin_orbit_coupling_eV": 5.03, "spin_orbit_coupling_included": true, "bare_ionisation_energy_eV": 5.85, "bare_electron_affinity_eV": -0.45}, "film": {"formula": "Sr3P2O8", "space_group": "R-3m", "lattice_lengths_A": [5.363, 5.363, 19.742], "face": "(0001)", "cells_in_the_ending": 1, "outer_planes_before_relaxing": "Sr, O₃ at 0.5 Å, P at 1.1 Å, SrO₂ at 2.5 Å", "on_the_relaxed_bare_face": "each element's outermost atom lies at a depth of 0.0 Å for Sr, 0.2 Å for O and 0.9 Å for P", "note": "The lattice lengths are the unstrained crystal's, and the bare levels the strained film's.", "hse06_gap_eV": 7.53, "r2scan_rvv10_gap_without_spin_orbit_coupling_eV": 6.48, "spin_orbit_coupling_included": true, "bare_ionisation_energy_eV": 5.5, "bare_electron_affinity_eV": -2.03}, "fit": "2 cells of Sr₃P₂O₈(0001) on 1 of YScO₃(110), with [1-210] along [001], in 52.8 Å² and 158 atoms; the film is strained by +4.9% and +1.0% in the plane and −1.3% along its normal", "values": {"valence_offset_eV": -1.56, "conduction_offset_eV": -0.33, "work_of_separation_J_per_m2": 1.52, "shortest_distance_across_A": 2.34, "interface_dipole_eV": -1.91, "alignment": "staggered (type II), with the lower conduction edge in Sr₃P₂O₈ and the higher valence edge in YScO₃"}, "standard_errors": {}, "definitions": {"valence_offset_eV": "The film's valence edge less the substrate's.", "conduction_offset_eV": "The film's conduction edge less the substrate's.", "work_of_separation_J_per_m2": "The energy to part the interface into two relaxed slabs, with the film still strained.", "shortest_distance_across_A": "The shortest distance between an atom of the substrate and one of the film.", "interface_dipole_eV": "How far joining raises the film's levels against the substrate's, from where a common vacuum level puts them."}, "search": ["the learned potential PET-MAD, with D3's dispersion, relaxed 32 placings of 2 pairs of endings, and has a work of separation of 1.63 J/m² for this one", "YScO₃ ends, before relaxing and in one cell of its face, in Y, O₂ at 0.5 Å, O at 0.9 Å, Sc₂ at 1.5 Å (the cut goes through a plane of YO₃, and leaves it partly filled, with O₂)", "Sr₃P₂O₈ ends, before relaxing and in one cell of its face, in Sr, O₃ at 0.5 Å, P at 1.1 Å, SrO₂ at 2.5 Å"], "other_endings": ["in the same DFT with YScO₃ ending in O₂, YO at 0.7 Å, Sc₂ at 1.4 Å, YO at 2.1 Å (the cut goes through a plane of YO₃, and leaves it partly filled, with O₂), which ranks 0.50 J/m² behind: valence offset −0.39 eV, conduction offset +0.84 eV, dipole −2.46 eV and work of separation 1.12 J/m², with a bare ionisation energy of 7.58 eV for YScO₃ and Sr–O nearest across (its joined cell's furthest atom, of O, moved 0.84 Å)"], "bonding": "shortest distance across 2.34 Å (O–Sc, the film's atom first); contacts within 1.17 times their covalent radii and 0.7 Å of both atoms' shortest: O–Sc 1.9 per nm² at 2.34 Å, Sr–O 5.7 per nm² at 2.35–2.44 Å, O–Y 5.7 per nm² at 2.36–2.77 Å", "structure": {"cell_A": [[5.417, 0.0, 0.0], [0.0, 9.741, 0.0], [0.0, 0.0, 51.2]], "symbols": "Y O O O Sc Sc O Y O O O O Y O Sc Sc O Y O O O O Y O Sc Sc O Y O O O O Y O Sc Sc O Y O O O O Y O Sc Sc O Y O O O O Y O Sc Sc O Y O O O O Y O Sc Sc O Y O O O O Y O Sc Sc O O O Y Sr O O O P O Sr O P O O O Sr Sr O O O P O Sr O P O O O Sr Sr O O O P O Sr O P O O O Sr Sr O O O P O Sr O P O O O Sr Sr O O O P O Sr O P O O O Sr Sr O O O P O Sr O P O O O Sr", "substrate_atoms": 80, "positions_from_the_learned_potential_A": [[5.35, 0.51, 6.82], [0.87, 8.28, 6.9], [3.27, 0.29, 6.98], [4.7, 2.63, 7.32], [2.88, 2.09, 7.98], [0.09, 6.87, 8.01], [1.1, 0.92, 8.57], [2.49, 8.78, 8.69], [2.05, 3.75, 8.77], [4.57, 5.41, 9.1], [1.66, 6.72, 9.15], [4.66, 8.28, 9.21], [5.42, 3.35, 9.3], [3.74, 1.37, 9.64], [5.42, 0.3, 10.29], [2.77, 5.18, 10.07], [1.65, 8.97, 10.79], [0.11, 6.92, 11.07], [0.69, 2.08, 11.11], [3.75, 3.74, 11.29], [1.1, 4.94, 11.4], [3.41, 6.6, 11.6], [2.81, 1.74, 11.66], [4.37, 9.48, 11.93], [2.71, 8.38, 12.49], [0.0, 3.51, 12.49], [1.03, 7.31, 13.07], [2.61, 5.32, 13.35], [2.01, 0.43, 13.38], [4.39, 2.05, 13.6], [1.68, 3.3, 13.7], [4.71, 4.92, 13.91], [5.31, 0.02, 13.94], [3.73, 7.78, 14.23], [0.0, 6.71, 14.81], [2.71, 1.84, 14.81], [1.68, 5.63, 15.39], [0.1, 3.65, 15.67], [0.7, 8.49, 15.7], [3.73, 0.37, 15.92], [1.03, 1.62, 16.01], [3.41, 3.24, 16.23], [2.81, 8.09, 16.26], [4.39, 6.11, 16.54], [2.71, 5.03, 17.12], [0.0, 0.16, 17.12], [1.03, 3.95, 17.7], [2.61, 1.97, 17.98], [2.01, 6.82, 18.01], [4.39, 8.44, 18.23], [1.68, 9.68, 18.32], [4.71, 1.56, 18.54], [5.31, 6.41, 18.57], [3.73, 4.43, 18.85], [0.0, 3.35, 19.43], [2.71, 8.22, 19.43], [1.64, 2.23, 20.0], [0.1, 0.24, 20.25], [0.7, 5.13, 20.34], [3.81, 6.82, 20.53], [1.05, 7.99, 20.63], [3.4, 9.66, 20.8], [2.83, 4.83, 20.88], [4.32, 2.76, 21.09], [2.7, 1.68, 21.67], [0.06, 6.55, 21.89], [1.02, 0.6, 22.27], [2.72, 8.38, 22.58], [1.97, 3.48, 22.68], [4.35, 5.05, 22.76], [1.88, 6.32, 22.85], [4.76, 8.0, 23.19], [5.22, 2.98, 23.11], [3.8, 1.02, 23.37], [0.14, 9.69, 23.94], [2.75, 4.82, 23.98], [1.97, 9.03, 24.61], [0.67, 1.82, 24.83], [3.82, 3.38, 24.84], [2.7, 1.44, 25.25], [5.12, 6.25, 44.38], [3.66, 3.93, 44.05], [1.14, 3.95, 44.05], [2.42, 6.12, 43.96], [2.41, 4.64, 43.49], [5.12, 6.31, 42.12], [5.11, 3.06, 42.12], [2.41, 4.56, 41.95], [5.12, 6.28, 40.59], [1.14, 2.14, 40.09], [3.68, 2.15, 40.09], [5.12, 4.81, 40.11], [2.41, 4.66, 39.56], [5.12, 3.0, 38.06], [0.96, 5.52, 37.52], [3.85, 5.53, 37.52], [2.41, 2.87, 37.48], [2.41, 1.39, 36.99], [5.12, 3.05, 35.66], [2.41, 4.64, 35.56], [2.41, 1.36, 35.46], [5.12, 3.03, 34.13], [3.85, 3.76, 33.61], [0.96, 3.77, 33.61], [5.12, 1.55, 33.64], [2.41, 1.41, 33.07], [2.41, 4.63, 31.57], [1.04, 2.37, 30.94], [3.91, 2.19, 31.18], [5.02, 4.47, 30.9], [5.09, 2.96, 30.51], [1.67, 4.94, 28.54], [5.19, 6.47, 29.05], [4.88, 2.75, 29.02], [2.5, 4.59, 27.3], [1.82, 5.18, 26.01], [3.9, 5.21, 27.38], [2.51, 3.04, 27.19], [5.31, 3.18, 26.73], [2.41, 1.38, 44.38], [0.95, 8.8, 44.05], [3.84, 8.82, 44.05], [5.13, 1.25, 43.96], [5.11, 9.51, 43.49], [2.41, 1.44, 42.12], [2.41, 7.93, 42.12], [5.12, 9.43, 41.95], [2.41, 1.41, 40.59], [3.84, 7.01, 40.09], [0.97, 7.02, 40.09], [2.41, 9.68, 40.11], [5.12, 9.53, 39.56], [2.41, 7.87, 38.06], [3.67, 0.65, 37.52], [1.14, 0.66, 37.52], [5.12, 7.74, 37.48], [5.12, 6.26, 36.99], [2.41, 7.92, 35.66], [5.11, 9.51, 35.56], [5.12, 6.23, 35.46], [2.41, 7.9, 34.13], [1.15, 8.63, 33.61], [3.67, 8.64, 33.61], [2.41, 6.42, 33.64], [5.12, 6.28, 33.07], [5.12, 9.5, 31.57], [3.68, 7.13, 31.01], [1.16, 7.11, 31.06], [2.4, 9.33, 31.0], [2.41, 7.86, 30.51], [4.96, 9.43, 29.11], [2.7, 1.28, 29.07], [2.38, 7.83, 28.98], [5.25, 9.47, 27.59], [4.09, 0.5, 26.89], [1.18, 0.4, 27.3], [5.24, 8.03, 27.03], [2.46, 7.75, 26.54]], "relaxed_positions_A": [[5.35, 0.51, 6.82], [0.87, 8.28, 6.9], [3.27, 0.29, 6.98], [4.7, 2.63, 7.32], [2.88, 2.09, 7.98], [0.09, 6.87, 8.01], [1.1, 0.92, 8.57], [2.49, 8.78, 8.69], [2.05, 3.75, 8.77], [4.57, 5.41, 9.1], [1.66, 6.72, 9.15], [4.66, 8.28, 9.21], [5.42, 3.35, 9.3], [3.74, 1.37, 9.64], [5.42, 0.3, 10.29], [2.77, 5.18, 10.07], [1.65, 8.97, 10.79], [0.11, 6.92, 11.07], [0.69, 2.08, 11.11], [3.75, 3.74, 11.29], [1.1, 4.94, 11.4], [3.41, 6.6, 11.6], [2.81, 1.74, 11.66], [4.37, 9.48, 11.93], [2.71, 8.38, 12.49], [0.0, 3.51, 12.49], [1.03, 7.31, 13.07], [2.61, 5.32, 13.35], [2.01, 0.43, 13.38], [4.39, 2.05, 13.6], [1.68, 3.3, 13.7], [4.71, 4.92, 13.91], [5.31, 0.02, 13.94], [3.73, 7.78, 14.23], [0.0, 6.71, 14.81], [2.71, 1.84, 14.81], [1.68, 5.63, 15.39], [0.1, 3.65, 15.67], [0.7, 8.49, 15.7], [3.73, 0.37, 15.92], [1.03, 1.62, 16.01], [3.41, 3.24, 16.23], [2.81, 8.09, 16.26], [4.39, 6.11, 16.54], [2.71, 5.03, 17.12], [0.0, 0.16, 17.12], [1.03, 3.95, 17.7], [2.61, 1.97, 17.98], [2.01, 6.82, 18.01], [4.39, 8.44, 18.23], [1.68, 9.68, 18.32], [4.71, 1.56, 18.54], [5.31, 6.41, 18.57], [3.73, 4.43, 18.85], [0.0, 3.35, 19.43], [2.71, 8.22, 19.43], [1.63, 2.23, 20.0], [0.1, 0.24, 20.24], [0.7, 5.13, 20.36], [3.8, 6.82, 20.56], [1.06, 7.99, 20.65], [3.4, 9.66, 20.8], [2.83, 4.83, 20.88], [4.31, 2.76, 21.09], [2.69, 1.68, 21.66], [0.06, 6.54, 21.9], [1.02, 0.6, 22.27], [2.72, 8.37, 22.57], [1.97, 3.47, 22.69], [4.34, 5.03, 22.76], [1.88, 6.32, 22.87], [4.75, 7.99, 23.21], [5.22, 2.97, 23.1], [3.81, 1.01, 23.37], [0.14, 9.69, 23.93], [2.75, 4.81, 23.98], [1.97, 9.03, 24.61], [0.67, 1.81, 24.84], [3.81, 3.37, 24.86], [2.7, 1.43, 25.24], [5.12, 6.23, 44.36], [3.66, 3.91, 44.02], [1.14, 3.94, 44.02], [2.42, 6.1, 43.93], [2.4, 4.62, 43.46], [5.12, 6.29, 42.09], [5.11, 3.04, 42.09], [2.41, 4.54, 41.92], [5.12, 6.27, 40.56], [1.13, 2.12, 40.06], [3.68, 2.13, 40.06], [5.12, 4.79, 40.08], [2.41, 4.64, 39.53], [5.12, 2.99, 38.03], [0.96, 5.5, 37.49], [3.85, 5.51, 37.49], [2.41, 2.86, 37.45], [2.41, 1.37, 36.96], [5.12, 3.04, 35.63], [2.4, 4.63, 35.53], [2.41, 1.34, 35.44], [5.12, 3.01, 34.11], [3.85, 3.74, 33.58], [0.96, 3.75, 33.58], [5.12, 1.53, 33.62], [2.41, 1.4, 33.04], [2.41, 4.61, 31.54], [1.04, 2.34, 30.96], [3.91, 2.18, 31.17], [5.03, 4.45, 30.9], [5.1, 2.94, 30.51], [1.72, 4.91, 28.64], [5.21, 6.45, 29.03], [4.9, 2.73, 29.02], [2.51, 4.57, 27.36], [1.8, 5.17, 26.09], [3.92, 5.19, 27.4], [2.52, 3.02, 27.22], [5.32, 3.16, 26.72], [2.41, 1.36, 44.36], [0.95, 8.78, 44.02], [3.84, 8.81, 44.02], [5.13, 1.23, 43.93], [5.11, 9.49, 43.46], [2.41, 1.42, 42.09], [2.4, 7.91, 42.09], [5.11, 9.41, 41.92], [2.41, 1.4, 40.56], [3.84, 7.0, 40.06], [0.97, 7.0, 40.06], [2.41, 9.66, 40.08], [5.12, 9.51, 39.53], [2.41, 7.86, 38.03], [3.67, 0.63, 37.49], [1.14, 0.64, 37.49], [5.12, 7.73, 37.45], [5.12, 6.24, 36.96], [2.41, 7.91, 35.63], [5.11, 9.5, 35.53], [5.12, 6.21, 35.44], [2.41, 7.88, 34.11], [1.14, 8.61, 33.58], [3.67, 8.62, 33.58], [2.41, 6.4, 33.62], [5.12, 6.27, 33.04], [5.12, 9.48, 31.54], [3.69, 7.12, 31.0], [1.17, 7.1, 31.06], [2.41, 9.32, 31.0], [2.41, 7.85, 30.5], [4.95, 9.42, 29.11], [2.7, 1.26, 29.05], [2.36, 7.82, 28.97], [5.24, 9.46, 27.6], [4.08, 0.5, 26.9], [1.17, 0.39, 27.31], [5.23, 8.02, 27.03], [2.44, 7.73, 26.51]], "largest_force_eV_per_A": 0.029}, "notes_on_the_results": {"warnings": ["YScO₃'s bare levels, and so the dipole, are those of its partly filled plane, and may be far from a real surface's. So may the line-up, where the crystals hardly bond.", "The joined cell has rearranged, moving an atom of O in Sr₃P₂O₈ by 1.2 Å, and another search could end elsewhere."]}, "run_times": ["structure search with the learned potential PET-MAD and D3 (158 atoms): 574 s on 16 vCPUs (AMD EPYC).", "r²SCAN+rVV10 potentials and edges of a bulk crystal in our DFT code, 2 runs (13 to 20 atoms): 6 to 13 s each on 16 vCPUs (AMD EPYC).", "HSE06 band edges of a bulk crystal in our DFT code (20 atoms): 14 s on 60 vCPUs (AMD EPYC).", "HSE06 band edges of a bulk crystal in our DFT code (13 atoms): 11 s on 16 vCPUs (AMD EPYC).", "r²SCAN+rVV10 relaxation of a slab in our DFT code, 5 runs (78 to 158 atoms): 44 to 795 s each on 16 vCPUs (AMD EPYC, Intel Xeon).", "r²SCAN+rVV10 single point of a slab in our DFT code, 5 runs (78 to 158 atoms): 26 to 177 s each on 16 vCPUs (AMD EPYC, Intel Xeon)."]}